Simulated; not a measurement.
{"formula": "LaZn2GaGe", "space_group": "P4/nmm", "property": "Bader charges", "method": {"name": "r²SCAN, with Bader's analysis of the density", "program": "our DFT code", "known_error": "In our tests on over 100 crystals, our DFT code's and VASP's mean charges of an element differed by 0.01 e in the median, and by about 0.3 e at most, in perchlorates, where our DFT code's match a calculation with all the electrons."}, "notes": ["Sites are numbered by element in the order of the structure's list, and are given only where an element's atoms differ by 0.05 e or more.", "A Bader charge is not an oxidation state: in a salt it's usually smaller, and in an alloy it also counts how the atoms share the space.", "Our own script averages the atoms' charges, and gives any maximum of the density on a bond between two like atoms of a non-metal or metalloid to those atoms.", "Electrons between the atoms, as in an electride, count as an atom's unless the density has a maximum there."], "structure": {"origin_choice": 2, "cell": {"a": 4.31, "c": 10.492}, "sites": [["La", "2c", 0.25, 0.25, 0.2523], ["Zn", "2a", 0.75, 0.25, 0], ["Zn", "2c", 0.25, 0.25, 0.6289], ["Ga", "2b", 0.75, 0.25, 0.5], ["Ge", "2c", 0.25, 0.25, 0.8641]], "relaxed_in": "r²SCAN", "starting_structure": "a guess, made by putting other elements into another crystal's structure, and relaxing or resizing it with learned potentials"}, "values": {"mean_charges_e": {"La": 1.49, "Zn": -0.07, "Ga": -0.38, "Ge": -0.97}, "charges_of_unlike_sites_e": {"Zn1": 0.12, "Zn2": -0.26}, "mean_basin_volumes_Å3": {"La": 22.8, "Zn": 16.1, "Ga": 19.4, "Ge": 23.2}}, "ground_state": {"method": "r²SCAN", "program": "our DFT code", "energy_above_hull_meV_per_atom": 0, "magnetic_order": "none"}, "run_times": {"this_property": ["Our DFT code, r²SCAN single point with Bader charges (10 atoms, 432 k-points): 31 s on 4 vCPUs (AMD EPYC)."]}}